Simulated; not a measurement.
{"formula": "K3TaPo2Se2", "space_group": "Fmm2", "property": "band gap", "method": {"name": "HSE06, without phonons or spin–orbit coupling, but for the values that name the coupling", "program": "dft", "known_error": "We have no test against measurement on compounds of Po or At, and in our tests on 56 of Tl, Pb or Bi, HSE06 without spin–orbit coupling missed the measured gap by 0.5 eV on average, and was usually too wide."}, "notes": ["The change that spin–orbit coupling makes to the gap is from HSE06 made self-consistent with it.", "In our tests on 16 gaps under 4 eV, HSE06 with the coupling was 0.2 eV narrower than measured on average, and it can be 1 eV narrower in an ionic crystal.", "Coordinates of k are in the reciprocal axes of the conventional cell.", "The remaining notes are on the crystal's structure and ground state.", "Nearly all the compounds of Po from which the hull is built are copies of like elements' compounds, so a missing competing phase is likelier than usual."], "structure": {"cell": {"a": 11.049, "b": 12.301, "c": 8.581}, "sites": [["K", "4a", 0, 0, 0], ["K", "8b", 0.25, 0.25, 0.0915], ["Ta", "4a", 0, 0, 0.5222], ["Po", "8c", 0, 0.1841, 0.3432], ["Se", "8d", 0.1752, 0, 0.6829]], "relaxed_in": "r²SCAN+rVV10", "starting_structure": "a guess, made by putting other elements into another crystal's structure, with its cell estimated from like compounds, by learned potentials and a fit to DFT's volumes"}, "values": {"band_gap_eV": 1.93, "gap_type": "direct", "valence_top_at": "zone-boundary point k = (0, 0, 1)", "conduction_bottom_at": "zone-boundary point k = (0, 0, 1)", "least_direct_gap_eV": 1.93, "band_gap_with_spin_orbit_eV": 1.58, "least_direct_gap_with_spin_orbit_eV": 1.58}, "ground_state": {"method": "r²SCAN+rVV10", "program": "dft", "energy_above_hull_meV_per_atom": 38, "band_gap_eV": 1.53, "band_gap_with_spin_orbit_eV": 1.21, "magnetic_order": "none"}, "run_times": {"this_property": ["HSE06 single point (8 atoms, 32 k-points): 29 s on 16 vCPUs (Intel Xeon).", "HSE06 single point with band energies (8 atoms, 16 k-points, bands at 2 k-points): 34 s on 16 vCPUs (Intel Xeon).", "HSE06+SOC single point with band energies (8 atoms, 16 k-points, bands at 2 k-points): 5.7 min on 16 vCPUs (Intel Xeon).", "Together these used 1.8 vCPU-hours."]}}